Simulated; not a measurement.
{"material": "amorphous Si₉₀Sc₁₀ oxynitride with 37% N", "family": "silicate, aluminate and oxynitride glasses", "design": {"Al": 0, "Mg": 0, "Sr": 0, "La": 0, "Y": 0, "Sc": 10, "Ta": 0, "Ti": 0, "nitrogen": 37}, "nominal_atomic_percent": {"Si": 34.02, "Sc": 3.78, "O": 39.19, "N": 23.01}, "method": "One small cell of this glass, which a learned potential quenched from the melt. r²SCAN in the DFT code relaxed the atoms without spin, in a cell whose volume the potential had set, and HSE06 was run on the result. A gap lies between a cell's highest filled and lowest empty levels at Γ, so tail and defect states count. The formation energy is from the elements' crystals and O₂ and N₂ molecules, with no correction. The quench is many orders of magnitude faster than any real melt's, and the glass has no hydrogen or pores, so a deposited film may be denser or lighter. This composition may crystallise, unmix or lose nitrogen when it is really melted.", "check_against_measurements": "None of these values has been checked against measurements.", "atoms_in_the_cell": {"N": 19, "O": 32, "Sc": 3, "Si": 28}, "shows_crystalline_order": false, "formation_energy_ev_per_atom": -2.194, "r2scan_gap_ev": 3.622, "hse06_gap_ev": 4.739, "relaxation": {"converged": true, "steps": 7, "energy_change_ev": -0.138, "largest_force_left_ev_per_angstrom": 0.03}, "structure_from_the_learned_potential": {"cubic_cell_side_angstrom": 10.171, "positions_angstrom": {"N": [[1.886, 4.805, 7.411], [2.849, 5.594, 10.025], [8.782, 6.526, 3.809], [2.806, 4.898, 2.594], [4.879, 3.042, 2.301], [0.601, 2.592, 8.856], [0.301, 5.723, 9.051], [4.104, 3.045, 6.434], [5.811, 7.659, 1.268], [10.026, 1.031, 3.903], [0.733, 9.911, 7.58], [8.87, 1.682, 6.321], [4.568, 3.088, 9.21], [5.752, 5.026, 0.474], [8.653, 7.876, 8.172], [8.904, 0.554, 8.801], [3.684, 7.589, 3.451], [0.335, 1.127, 1.195], [6.441, 8.441, 3.872]], "O": [[0.091, 8.296, 9.872], [0.687, 6.432, 1.762], [6.009, 8.843, 7.457], [8.679, 9.113, 5.187], [1.15, 7.479, 4.126], [2.19, 7.562, 7.87], [6.356, 6.793, 8.811], [7.602, 9.697, 0.75], [7.817, 4.086, 5.107], [2.481, 9.167, 5.58], [4.673, 0.433, 4.623], [3.49, 9.84, 7.779], [10.033, 3.86, 3.876], [5.147, 9.904, 9.85], [5.475, 0.069, 2.175], [7.243, 7.028, 6.087], [1.289, 2.235, 5.831], [5.344, 5.845, 3.375], [6.745, 3.347, 7.349], [2.745, 2.345, 1.035], [9.824, 8.825, 2.498], [7.272, 0.856, 4.181], [2.003, 9.775, 3.025], [8.224, 6.443, 0.375], [3.427, 5.414, 5.268], [5.586, 1.158, 7.692], [7.578, 4.335, 2.531], [6.855, 2.471, 0.802], [9.252, 4.108, 7.266], [4.344, 5.34, 7.894], [0.884, 3.938, 1.003], [2.311, 2.463, 3.627]], "Sc": [[4.813, 1.768, 0.608], [3.226, 1.477, 5.455], [8.479, 1.232, 0.458]], "Si": [[10.011, 1.307, 7.724], [7.084, 7.614, 7.601], [1.782, 5.306, 1.257], [5.957, 10.127, 3.808], [2.158, 9.056, 7.211], [6.583, 6.478, 0.225], [0.468, 0.098, 2.565], [3.229, 3.231, 2.454], [2.389, 8.536, 4.038], [0.711, 2.491, 4.327], [5.064, 9.91, 8.165], [6.095, 9.297, 0.955], [9.371, 6.946, 9.479], [8.712, 0.588, 4.947], [3.425, 4.582, 6.688], [5.373, 7.444, 2.959], [1.128, 2.418, 0.423], [5.244, 2.756, 7.673], [6.282, 3.813, 1.655], [9.644, 9.226, 8.626], [7.812, 7.758, 4.729], [3.704, 5.846, 3.733], [10.156, 7.283, 2.99], [8.108, 3.258, 6.48], [0.436, 4.204, 8.129], [8.556, 4.718, 3.805], [1.949, 6.097, 8.584], [4.388, 4.766, 9.499]]}}, "structure_relaxed_by_dft": {"cubic_cell_side_angstrom": 10.171, "positions_angstrom": {"N": [[1.886, 4.79, 7.427], [2.835, 5.614, 10.016], [8.775, 6.525, 3.818], [2.815, 4.901, 2.555], [4.875, 3.025, 2.265], [0.544, 2.586, 8.858], [0.29, 5.697, 9.062], [4.123, 3.071, 6.438], [5.838, 7.662, 1.302], [10.03, 1.036, 3.903], [0.729, 9.907, 7.62], [8.903, 1.684, 6.327], [4.566, 3.118, 9.192], [5.75, 5.035, 0.462], [8.649, 7.85, 8.196], [8.852, 0.508, 8.8], [3.687, 7.588, 3.479], [0.325, 1.128, 1.193], [6.433, 8.436, 3.908]], "O": [[0.113, 8.272, 9.875], [0.675, 6.423, 1.783], [6.072, 8.882, 7.426], [8.687, 9.102, 5.201], [1.162, 7.467, 4.138], [2.129, 7.543, 7.846], [6.323, 6.843, 8.826], [7.659, 9.679, 0.843], [7.793, 4.066, 5.093], [2.472, 9.175, 5.601], [4.69, 0.455, 4.629], [3.507, 9.759, 7.854], [10.017, 3.864, 3.85], [5.24, 9.893, 9.854], [5.492, 0.062, 2.191], [7.239, 7.007, 6.099], [1.356, 2.327, 5.778], [5.33, 5.838, 3.357], [6.765, 3.324, 7.359], [2.741, 2.359, 0.983], [9.83, 8.823, 2.519], [7.291, 0.855, 4.183], [2.004, 9.772, 3.045], [8.211, 6.447, 0.375], [3.421, 5.394, 5.248], [5.554, 1.15, 7.705], [7.587, 4.313, 2.521], [6.837, 2.484, 0.768], [9.246, 4.14, 7.233], [4.33, 5.374, 7.89], [0.864, 3.936, 0.993], [2.285, 2.473, 3.556]], "Sc": [[4.825, 1.784, 0.554], [3.244, 1.583, 5.385], [8.458, 1.218, 0.447]], "Si": [[9.98, 1.274, 7.766], [7.087, 7.62, 7.608], [1.76, 5.31, 1.239], [5.971, 10.132, 3.822], [2.159, 9.05, 7.229], [6.574, 6.49, 0.233], [0.48, 0.1, 2.567], [3.222, 3.23, 2.393], [2.391, 8.54, 4.061], [0.703, 2.515, 4.309], [5.091, 9.885, 8.178], [6.139, 9.299, 0.989], [9.374, 6.927, 9.496], [8.727, 0.583, 4.951], [3.42, 4.598, 6.691], [5.37, 7.444, 2.976], [1.108, 2.411, 0.41], [5.26, 2.746, 7.671], [6.281, 3.811, 1.635], [9.636, 9.192, 8.644], [7.808, 7.755, 4.752], [3.691, 5.845, 3.721], [10.161, 7.286, 3.012], [8.117, 3.257, 6.471], [0.421, 4.204, 8.115], [8.548, 4.709, 3.805], [1.921, 6.092, 8.58], [4.378, 4.795, 9.488]]}}, "run_times": ["a learned potential's quench at 7 K/ps in LAMMPS, 4 melts to a run, 4 runs (397 to 402 atoms): 5,437 to 5,554 s each on 4 vCPUs (AMD EPYC).", "a learned potential's quench of 6 small cells in LAMMPS (82 atoms): 342 s on 4 vCPUs (AMD EPYC).", "r²SCAN relaxation, 6 runs (82 atoms): 17 to 89 s each on 16 vCPUs (AMD EPYC).", "r²SCAN single point, 6 runs (82 atoms): 6 to 17 s each on 16 vCPUs (AMD EPYC, Intel Xeon).", "HSE06 single point, 6 runs (82 atoms): 16 to 29 s each on 16 vCPUs (AMD EPYC, Intel Xeon)."]}